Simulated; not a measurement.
{"subject": "Segregation of Ge to the Σ5 (310)[001] symmetric tilt boundary of Rh (fcc)", "series": ["Guests at the Σ5 (310)[001] symmetric tilt boundary of Rh (fcc), in which the guest changes", "Ge at the grain boundaries of Rh (fcc), in which the boundary changes", "Ge at the Σ5 (310)[001] symmetric tilt boundary of fcc metals, in which the host changes"], "method": "Plane-wave PAW r²SCAN, at a cutoff of 450 eV, with no spin–orbit coupling, zero-point energy or entropy. The periodic cell has 152 sites and one guest for every 0.91 nm² of the boundary, 9.7 Å from its images. Its size is fixed, and its second boundary, whose atoms are held, is 11.8 Å away. The learned potential PET-MAD proposed forms at the boundary from 21 starts. r²SCAN relaxed 7 of those forms, mostly the likeliest to be lowest. The perfect crystal, in a cell of 108 sites, was searched likewise. The starts had the guest both on sites and in holes, and an atom that it replaces goes to the perfect crystal. A guest beside a vacancy wasn't tried, and a large one may lie lower there. Relaxations ran to 0.015 eV/Å, looser than the program's default, on 4 k-points with a Gaussian smearing of 0.25 eV. Each energy is a single point on 28 k-points, at a smearing of 0.15 eV, with a search for lower electronic states, extrapolated to no smearing. In those the program solves a few k-points and interpolates to the rest, which isn't its default, and the search's trials take a coarser mesh. The other cells' meshes are about as dense. The other methods are such single points on r²SCAN's lowest structures, scaled to their own volume of Rh: PBEsol (360 eV, lengths × 0.9943) and RPBE (360 eV, lengths × 1.0142). Neighbours are an element's atoms up to 1.25 times as far as its nearest. A segregation energy is a form's energy less that of the guest's lowest form in the perfect crystal, so a negative one means that the boundary binds it. Whether the guest would dissolve or precipitate isn't tested.", "known_errors": "In our tests on 14 cases in metals, twice the area moved the lowest segregation energy by 0.04 eV on average (6% of the mean size, and at most 0.20 eV), and the change in the work of separation by 0.05 eV on average (5% of the mean size, and at most 0.39 eV). Harder searches on other potentials found a form over 0.05 eV lower, in the bulk or at the boundary, in none of 40 random cases, and on the faces in 1 of 40.", "lab_check": "This sort missed its lab check, of segregation energies in metals. Differences between guests' enthalpies in one metal were off by 0.43 eV, or 139% of their measured size. The median of three of our higher-energy boundaries stood for a polycrystal. Ours is the lowest site's energy at 0 K, while a measurement is made hot, and averages over many sites.", "clean_boundary": {"method": "r²SCAN", "crystal": "fcc", "sigma": 5, "disorientation_deg": 36.87, "energy_J_m2": 1.458, "excess_volume_A": 0.35, "work_of_separation_J_m2": 4.14, "roomiest_hole_radius_A": 2.08, "roomiest_hole_radius_in_the_bulk_A": 1.9, "repeat_in_coincidence_cells": 1, "found_by": "A search of 3,467 trials on interatomic potentials, ranked by the learned PET-MAD, varied the grains' slide, the boundary's number of atoms and its repeat, at the crystal's composition. r²SCAN relaxed the lowest candidates, and this is the lowest of those that ended soundly, or the simplest that ties with it."}, "in_the_perfect_crystal": [{"form": "in place of Rh", "r²SCAN": {"site_without_the_guest": {"neighbours": "12 Rh at a mean 2.69 Å", "Voronoi_volume_A3": 13.7}, "guest_to_neighbours_A": {"Rh": [2.68, 2.68, 2.68, 2.68, 2.68, 2.68, 2.68, 2.68, 2.68, 2.68, 2.68, 2.69]}, "guest_Voronoi_volume_A3": 13.7, "largest_move_of_the_host_A": 0.01, "guest_Bader_charge_e": 0.46}}], "at_the_boundary": [{"form": "in place of Rh, 0.6 Å from the plane", "such_places_per_nm2": 8.76, "r²SCAN": {"site_without_the_guest": {"neighbours": "9 Rh at a mean 2.63 Å", "Voronoi_volume_A3": 14.4}, "guest_to_neighbours_A": {"Rh": [2.41, 2.53, 2.54, 2.57, 2.58, 2.68, 2.68, 2.71, 2.72]}, "guest_Voronoi_volume_A3": 13.9, "largest_move_of_the_host_A": 0.1, "guest_Bader_charge_e": 0.4, "segregation_energy_eV": -0.62}}, {"form": "in place of Rh, 1.8 Å from the plane", "such_places_per_nm2": 8.76, "r²SCAN": {"site_without_the_guest": {"neighbours": "10 Rh at a mean 2.64 Å", "Voronoi_volume_A3": 14.3}, "guest_to_neighbours_A": {"Rh": [2.41, 2.54, 2.54, 2.54, 2.57, 2.58, 2.69, 2.7, 2.78, 2.79]}, "guest_Voronoi_volume_A3": 13.9, "largest_move_of_the_host_A": 0.17, "guest_Bader_charge_e": 0.49, "segregation_energy_eV": -0.6}}, {"form": "interstitial, 0.8 Å from the plane", "such_places_per_nm2": 8.76, "r²SCAN": {"nearest_site_of_the_clean_cell_A": 1.67, "guest_to_neighbours_A": {"Rh": [2.36, 2.36, 2.41, 2.41, 2.5, 2.5, 2.51, 2.73]}, "guest_Voronoi_volume_A3": 12.8, "largest_move_of_the_host_A": 1.12, "guest_Bader_charge_e": 0.56, "segregation_energy_eV": -0.19}}, {"form": "in place of Rh, 2.3 Å from the plane", "such_places_per_nm2": 8.76, "r²SCAN": {"site_without_the_guest": {"neighbours": "11 Rh at a mean 2.67 Å", "Voronoi_volume_A3": 14.2}, "guest_to_neighbours_A": {"Rh": [2.53, 2.53, 2.66, 2.66, 2.68, 2.69, 2.69, 2.7, 2.73, 2.73, 2.8]}, "guest_Voronoi_volume_A3": 14.2, "largest_move_of_the_host_A": 0.09, "guest_Bader_charge_e": 0.48, "segregation_energy_eV": -0.15}}, {"form": "in place of Rh, 1.0 Å from the plane (the roomiest site)", "such_places_per_nm2": 8.76, "r²SCAN": {"site_without_the_guest": {"neighbours": "11 Rh at a mean 2.78 Å", "Voronoi_volume_A3": 16.0}, "guest_to_neighbours_A": {"Rh": [2.63, 2.64, 2.65, 2.66, 2.72, 2.73, 2.73, 2.73, 2.77, 2.78]}, "guest_Voronoi_volume_A3": 15.7, "largest_move_of_the_host_A": 0.1, "guest_Bader_charge_e": 0.42, "segregation_energy_eV": -0.07}}, {"form": "in place of Rh, 3.5 Å from the plane (the tightest site)", "such_places_per_nm2": 8.76, "r²SCAN": {"site_without_the_guest": {"neighbours": "12 Rh at a mean 2.68 Å", "Voronoi_volume_A3": 13.7}, "guest_to_neighbours_A": {"Rh": [2.57, 2.57, 2.67, 2.67, 2.69, 2.69, 2.71, 2.72, 2.72, 2.73, 2.73, 2.77]}, "guest_Voronoi_volume_A3": 13.7, "largest_move_of_the_host_A": 0.05, "guest_Bader_charge_e": 0.5, "segregation_energy_eV": -0.05}}], "lowest_form": {"segregation_energy_eV": {"r²SCAN": -0.62, "PBEsol": -0.67, "RPBE": -0.59}, "agreement": "The methods agree on the sign. In r²SCAN, PBEsol and RPBE the boundary binds the guest. They span 0.08 eV, or 12% of the largest."}, "cohesion": {"method": "The cell is parted at the weakest cut that was found for the clean boundary (others may be as weak) by 13 Å of vacuum, with a dipole correction, and relaxed. The change in the work of separation is the guest's energy on the faces less that in its lowest form at the boundary (Rice and Wang's measure), so a positive one strengthens it and a negative one embrittles it. This is ideal brittle parting, with no plasticity, and it matters only as far as the guest gathers there. r²SCAN relaxed 3 of the potential's forms on the faces.", "lab_check": "This sort passed its lab check, of the sign of a guest's effect on cohesion in metals. Most of those measurements are loose, and the size of the change is unchecked.", "with_the_guest_in_its_lowest_form_on_or_just_under_either_face": {"form": "added, 0.5 Å beyond the outermost plane of a face", "r²SCAN": {"guest_to_neighbours_A": {"Rh": [2.51, 2.53, 2.53, 2.56, 2.64, 2.64]}, "largest_move_of_the_host_A": 0.11, "guest_Bader_charge_e": 0.27, "change_in_work_function_eV": 0.05, "segregation_energy_eV": -1.6}, "change_in_work_of_separation_eV_per_guest": {"r²SCAN": -0.99, "PBEsol": -1.0, "RPBE": -0.84}, "at_this_coverage": {"r²SCAN": {"J_m2": -0.17, "percent_of_the_clean_work": -4.2}}, "agreement": "The methods agree on the sign. In r²SCAN, PBEsol and RPBE it lowers the work of separation of the boundary. They span 0.16 eV, or 16% of the largest."}, "with_the_guest_left_where_that_cut_finds_it": {"form": "in place of Rh, in the outermost plane of a face", "r²SCAN": {"site_without_the_guest": {"neighbours": "6 Rh at a mean 2.61 Å"}, "guest_to_neighbours_A": {"Rh": [2.52, 2.53, 2.53, 2.61, 2.62, 2.62]}, "largest_move_of_the_host_A": 0.05, "guest_Bader_charge_e": 0.31, "change_in_work_function_eV": 0.02, "segregation_energy_eV": -1.5}, "change_in_work_of_separation_eV_per_guest": {"r²SCAN": -0.89, "PBEsol": -0.91, "RPBE": -0.76}, "at_this_coverage": {"r²SCAN": {"J_m2": -0.16, "percent_of_the_clean_work": -3.8}}, "agreement": "The methods agree on the sign. In r²SCAN, PBEsol and RPBE it lowers the work of this parting, which isn't the easiest. They span 0.15 eV, or 16% of the largest."}}, "structure": {"about": "The lowest form at the boundary, relaxed in r²SCAN, in Å, from the guest outwards. The boundary is normal to z.", "cell": [[7.601, 6.009, 0.0], [-7.601, 6.009, 0.0], [0.0, 0.0, 23.541]], "atoms": "Ge 0.00 0.00 0.00; Rh 0.00 0.74 2.29; Rh 1.90 -0.51 -1.59; Rh -1.90 -0.51 -1.60; Rh 0.00 -2.31 -1.14; Rh 0.00 1.31 -2.22; Rh -1.90 -1.07 1.54; Rh 1.90 -1.08 1.55; Rh -1.90 1.92 -0.29; Rh 1.90 1.92 -0.29; Rh 0.00 -3.00 1.21; Rh 0.00 3.12 1.21; Rh 0.00 -1.08 -3.47; Rh 0.00 -1.67 3.45; Rh 3.84 0.02 0.04; Rh -3.84 0.02 0.04; Rh 0.00 3.71 -1.14; Rh -1.90 2.55 2.88; Rh 1.90 2.56 2.88; Rh 1.90 -2.88 -2.85; Rh -1.90 -2.89 -2.85; Rh -1.89 0.14 4.07; Rh 1.89 0.14 4.07; Rh 1.89 0.71 -4.05; Rh -1.90 0.71 -4.05; Rh -1.91 -4.10 -0.37; Rh 1.91 -4.10 -0.37; Rh 3.80 0.74 2.38; Rh -3.80 0.74 2.38; Rh 3.79 1.31 -2.22; Rh -3.79 1.31 -2.22; Rh 3.81 -2.30 -1.15; Rh -3.82 -2.30 -1.15; Rh 1.90 3.12 -2.86; Rh -1.90 3.12 -2.85; Rh -1.90 -3.48 2.89; Rh 1.90 -3.48 2.89; Rh -3.79 -2.96 1.21; Rh 3.80 -2.96 1.21; Rh 0.00 1.94 4.71; Rh 0.00 -4.71 -2.24; Rh 3.80 -1.08 -3.49; Rh -3.80 -1.08 -3.49; Rh 0.00 2.51 -4.64; Rh -3.79 -1.67 3.47; Rh 3.79 -1.67 3.47; Rh 0.00 4.34 3.50; Rh 0.00 -5.29 2.40; Rh 0.00 -3.50 -4.64; Rh -1.90 -1.69 -5.26; Rh 1.90 -1.69 -5.26; Rh 0.00 0.12 -5.88; Rh 0.00 -0.48 5.87; Rh 5.71 -0.49 -1.66; Rh -5.71 -0.49 -1.66; Rh 0.00 -5.99 0.04; Rh 5.69 -1.04 1.63; Rh -5.70 -1.04 1.63; Rh 0.00 4.93 -3.49; Rh -1.90 -2.27 5.30; Rh 1.90 -2.27 5.30; Rh 0.00 -4.06 4.73; Rh -3.79 1.94 4.73; Rh 3.80 1.94 4.73; Rh -3.80 2.50 -4.63; Rh 3.80 2.50 -4.63; Rh -1.91 3.74 5.30; Rh 1.91 3.74 5.30; Rh -1.90 1.33 6.50; Rh 1.90 1.33 6.50; Rh -1.90 1.91 -6.46; Rh 1.90 1.91 -6.46; Rh -3.80 0.12 -5.89; Rh 3.80 0.12 -5.88; Rh -3.79 -0.48 5.88; Rh 3.79 -0.48 5.88; Rh -5.69 0.14 4.11; Rh 5.70 0.14 4.11; Rh 5.70 0.72 -4.06; Rh -5.70 0.72 -4.06; Rh -1.91 4.32 -5.26; Rh 1.91 4.32 -5.26; Rh 0.00 -2.30 -7.04; Rh 0.00 -2.87 7.13; Rh 0.00 3.14 7.11; Rh -1.90 -4.10 -6.46; Rh 1.90 -4.10 -6.46; Rh -1.90 -0.50 -7.66; Rh 1.90 -0.50 -7.66; Rh 0.00 3.71 -7.03; Rh -1.90 -1.08 7.70; Rh 1.90 -1.08 7.70; Rh 0.00 5.53 5.89; Rh 0.00 0.71 8.27; Rh -3.80 -2.30 -7.04; Rh 3.80 -2.30 -7.04; Rh 0.00 -5.89 -5.88; Rh 0.00 1.32 -8.29; Rh -3.80 -2.87 7.12; Rh 3.80 -2.87 7.12; Rh -5.70 1.33 6.50; Rh 5.70 1.33 6.50; Rh 3.80 0.71 8.28; Rh -3.80 0.71 8.28; Rh -3.80 1.32 -8.29; Rh 3.81 1.32 -8.29; Rh 0.00 -1.08 -9.38; Rh -1.90 2.51 8.90; Rh 1.90 2.52 8.90; Rh 0.00 -4.69 -8.29; Rh -1.90 -2.89 -8.88; Rh 1.90 -2.89 -8.88; Rh -5.70 -0.50 -7.66; Rh 5.70 -0.50 -7.66; Rh -1.90 3.11 -8.88; Rh 1.90 3.11 -8.88; Rh -5.70 -1.08 7.70; Rh 5.70 -1.08 7.70; Rh 0.00 -1.68 9.54; Rh 1.90 -3.49 8.91; Rh -1.90 -3.49 8.91; Rh 0.00 -5.30 8.28; Rh -3.80 -1.08 -9.38; Rh 3.80 -1.08 -9.38; Rh -1.90 0.12 10.12; Rh 1.90 0.12 10.12; Rh -1.90 0.70 -10.16; Rh 1.90 0.70 -10.16; Rh -3.80 -1.68 9.54; Rh 3.80 -1.68 9.54; Rh 0.00 4.33 9.53; Rh 0.00 4.92 -9.38; Rh 0.00 1.92 10.62; Rh 0.00 2.61 -10.57; Rh 0.00 -3.40 -10.57; Rh 0.00 -4.09 10.62; Rh -3.80 1.92 10.62; Rh 3.80 1.92 10.62; Rh -3.80 2.61 -10.57; Rh 3.80 2.61 -10.57; Rh -5.70 0.12 10.12; Rh 5.70 0.11 10.12; Rh -5.70 0.70 -10.16; Rh 5.70 0.70 -10.16; Rh 0.00 -0.39 -11.73; Rh -1.90 -2.30 11.40; Rh 1.90 -2.30 11.40; Rh -1.90 3.71 11.40; Rh 1.90 3.71 11.40; Rh -3.80 -0.39 -11.73; Rh 3.80 -0.40 -11.73; Rh 0.00 5.61 -11.73"}, "run_times": ["relaxations with the learned potential PET-MAD, which propose the guest's sites, 3 runs (108 to 152 atoms): 118 to 176 s each on 16 vCPUs (AMD EPYC, Intel Xeon).", "r²SCAN relaxation, 13 runs (108 to 153 atoms): 100 to 1,128 s each on 8 vCPUs (AMD EPYC, AMD EPYC 9755, Intel Xeon).", "r²SCAN single point, with a search for lower electronic states, in the DFT code, 2 runs (108 to 152 atoms): 33 to 50 s each on one H200.", "r²SCAN single point, with a search for lower electronic states, in the DFT code, 8 runs (108 to 153 atoms): 506 to 3,318 s each on 16 vCPUs (AMD EPYC, AMD EPYC 9755, Intel Xeon).", "PBEsol stresses of the perfect crystal, for its lattice, in the DFT code (1 atoms): 6 s on 16 vCPUs (AMD EPYC).", "PBEsol single point, with a search for lower electronic states, in the DFT code, 2 runs (108 atoms): 144 to 230 s each on 8 vCPUs (AMD EPYC, AMD EPYC 9755).", "RPBE stresses of the perfect crystal, for its lattice, in the DFT code (1 atoms): 5 s on 16 vCPUs (AMD EPYC).", "RPBE single point, with a search for lower electronic states, in the DFT code, 2 runs (108 atoms): 247 to 458 s each on 8 vCPUs (AMD EPYC, AMD EPYC 9755).", "PBEsol single point, with a search for lower electronic states, in the DFT code, 2 runs (152 atoms): 404 to 540 s each on 16 vCPUs (AMD EPYC, Intel Xeon).", "RPBE single point, with a search for lower electronic states, in the DFT code, 2 runs (152 atoms): 365 to 593 s each on 16 vCPUs (AMD EPYC, Intel Xeon 6975P-C).", "r²SCAN relaxation, 4 runs (152 to 153 atoms): 291 to 1,492 s each on 16 vCPUs (AMD EPYC, Intel Xeon).", "r²SCAN relaxation (152 atoms): 18 s on one H100.", "r²SCAN single point, with a search for lower electronic states, in the DFT code, 2 runs (152 to 153 atoms): 148 to 263 s each on one H100.", "PBEsol single point, with a search for lower electronic states, in the DFT code, 2 runs (152 to 153 atoms): 33 to 38 s each on one H100.", "PBEsol single point, with a search for lower electronic states, in the DFT code (152 atoms): 39 s on one H200.", "RPBE single point, with a search for lower electronic states, in the DFT code, 2 runs (152 to 153 atoms): 36 to 37 s each on one H100.", "RPBE single point, with a search for lower electronic states, in the DFT code (152 atoms): 33 s on one H200."]}